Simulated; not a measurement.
{"material": "P4/nmm ThOSe(001) on F-43m BP(100)", "family": "junctions of semiconductors and insulators", "design": {"substrate": "BP", "film": "ThOSe", "fit": 1}, "method": "One abrupt interface between two stoichiometric slabs in vacuum, at 0 K, with the film strained to the substrate. Indices are on the axes of each space group's standard setting. Each crystal was relaxed beforehand in r²SCAN+rVV10 in VASP. The learned potential PET-MAD ranked its faces and endings, and with D3 chose the arrangement, and but for magnetic metals and some other magnets set the film's thinning and inner displacements and each slab's far face, which DFT holds as they are. r²SCAN+rVV10 in our DFT code (PAW, 480 eV, dipole correction) relaxed up to 6 Å on each side of the interface, and the same atoms of each slab alone, for up to three pairs of endings. The values are those of the pair with the highest work of separation less the cost of its two cuts, which is the potential's less what the bare slabs gain in DFT. That pair's bare substrate is then looked up in a table, made once beforehand, of the slabs that this library's calculations relaxed for the same cut of that face. The lowest in the same cell and on the same k-mesh is taken, unless one on another mesh, or in a smaller cell that tiles this one, is clearly lower. Any with more paired anions is passed over. The table's slab is run as it stands, in this cell and on this k-mesh, and here it's 0.54 J/m² lower than the search's own. So the work of separation, the substrate's bare levels and the dipole are that slab's. The bare film is the search's own, and may not be its lowest. The film is then joined to that slab again, as it is wherever under 0.5 J/m² of work is left. On that build the new cell ends 0.38 J/m² below the first, so it's reported, and its positions from the learned potential are that placing's. The single points of both bare slabs are then that build's too, as are the bulk runs that line the slabs up. HSE06's edges are from an earlier build, and keep the places that they have there against the middle of r²SCAN+rVV10's gap. Band edges are those of the unstrained bulk crystals in HSE06, plus any spin–orbit shift, lined up by the atoms' potentials in each slab's middle, and followed to the interface along any field there. The spin–orbit shifts of ThOSe are from r²SCAN in VASP. For ThOSe, VASP's first run ended with a residual of over 0.02 in its density, so the shifts are a second's, which left the kinetic energy's density unmixed.", "check_against_measurements": {"summary": "The valence offsets were compared with published measurements on 103 pairs, whatever face was measured, and the conduction offsets on 40, many of them derived from measured gaps. They were 0.91 and 0.93 eV off (root mean square). Half of the valence offsets were within 0.38 eV, but 19 missed by over 1 eV, and the worst by 3.9 eV. Sorted afterwards, those with a face that is said to be made neutral by a partly filled plane, or with a warning of a field, did no better than predicting no change, and those with a gap of over 6 eV were about 1.2 eV off. The work and the dipole are unchecked. About a fifth of the library was added after this comparison: most of its magnets, ordered alloys and semimetals, every crystal of over 24 atoms, and those with Pr, Nd or a noble gas.", "properties": {"valence offset": {"bar": "missed, with a mean error in a change of 0.92 eV, against a bar of 0.35 and 1.76 for predicting no change", "least_change_taken_as_resolved": "0.95 eV"}, "conduction offset": {"bar": "missed, with a mean error in a change of 0.70 eV, against a bar of 0.35 and 1.42 for predicting no change", "least_change_taken_as_resolved": "0.95 eV"}}}, "known_limit": "Our DFT code often warns that a k-mesh, which is shifted off Γ, lacks the crystal's symmetry. For 107 bulk crystals with that warning, the HSE06 gaps were within 0.1 eV of VASP's. Its effect on the slabs is untested.", "warnings": ["Nothing tests how far the two crystals would react in time, or whether this interface could be grown. Other faces, endings or oxygen contents can give very different values."], "caution": "Some of these results are doubtful; see the notes after them.", "substrate": {"formula": "BP", "space_group": "F-43m", "lattice_lengths_A": [4.527, 4.527, 4.527], "face": "(100)", "cells_in_the_ending": 2, "outer_planes_before_relaxing": "P, B₂ at 1.1 Å, P₂ at 2.3 Å", "on_the_relaxed_bare_face": "each element's outermost atom lies at a depth of 0.0 Å for P and 1.4 Å for B", "hse06_gap_eV": 1.95, "r2scan_rvv10_gap_without_spin_orbit_coupling_eV": 1.38, "spin_orbit_coupling_included": false, "bare_ionisation_energy_eV": null, "bare_electron_affinity_eV": null}, "film": {"formula": "ThOSe", "space_group": "P4/nmm", "lattice_lengths_A": [4.03, 4.03, 7.042], "face": "(001)", "cells_in_the_ending": 1, "outer_planes_before_relaxing": "Se, Th at 1.2 Å, O₂ at 2.5 Å", "on_the_relaxed_bare_face": "each element's outermost atom lies at a depth of 0.0 Å for Se, 1.3 Å for Th and 2.6 Å for O", "note": "The lattice lengths are the unstrained crystal's, and the bare levels the strained film's.", "hse06_gap_eV": 1.32, "r2scan_rvv10_gap_without_spin_orbit_coupling_eV": 1.17, "spin_orbit_coupling_included": true, "bare_ionisation_energy_eV": 6.32, "bare_electron_affinity_eV": 5.0}, "fit": "5 cells of ThOSe(001) on 8 of BP(100), with [2-10] along [001], in 82.0 Å² and 280 atoms; the film is strained by +0.5% and +0.5% in the plane and −0.2% along its normal", "values": {"valence_offset_eV": null, "conduction_offset_eV": null, "work_of_separation_J_per_m2": null, "shortest_distance_across_A": 3.33, "interface_dipole_eV": null, "alignment": null}, "standard_errors": {}, "definitions": {"valence_offset_eV": "The film's valence edge less the substrate's.", "conduction_offset_eV": "The film's conduction edge less the substrate's.", "work_of_separation_J_per_m2": "The energy to part the interface into two relaxed slabs, with the film still strained.", "shortest_distance_across_A": "The shortest distance between an atom of the substrate and one of the film.", "interface_dipole_eV": "How far joining raises the film's levels against the substrate's, from where a common vacuum level puts them."}, "search": ["BP(100) is made neutral by a partly filled outer plane, and ends, before relaxing and in 2 cells of its face, in P, B₂ at 1.1 Å, P₂ at 2.3 Å", "ThOSe ends, before relaxing and in one cell of its face, in Se, Th at 1.2 Å, O₂ at 2.5 Å"], "other_endings": null, "bonding": "shortest distance across 3.33 Å (Se–P, the film's atom first); contacts within 1.17 times their covalent radii and 0.7 Å of both atoms' shortest: none", "structure": {"cell_A": [[6.402, 6.402, 0.0], [-6.402, 6.402, 0.0], [0.0, 0.0, 67.2]], "symbols": "P B B P P B B P P B B P P B B P P B B P P B B P P B B P P B B P P B B P P B B P P B B P P B B P P B B P P B B P P B B P P B B P P B B P P B B P P B B P P B B P P B B P P B B P P B B P P B B P P B B P P B B P P B B P P B B P P B B P P B B P P B B P P B B P P B B P P B B P P B B P P B B P P B B P P B B P P B B P P B B P Se Th O O Th Se Se Th O O Th Se Se Th O O Th Se Se Th O O Th Se Se Th O O Th Se Se Th O O Th Se Se Th O O Th Se Se Th O O Th Se Se Th O O Th Se Se Th O O Th Se Se Th O O Th Se Se Th O O Th Se Se Th O O Th Se Se Th O O Th Se Se Th O O Th Se Se Th O O Th Se Se Th O O Th Se Se Th O O Th Se Se Th O O Th Se Se Th O O Th Se", "substrate_atoms": 160, "positions_from_the_learned_potential_A": [[0.0, 4.79, 7.51], [-1.13, 4.8, 8.98], [4.33, 8.0, 8.99], [-1.6, 3.2, 9.96], [1.6, 3.2, 9.96], [0.0, 0.04, 11.12], [0.0, 3.16, 11.12], [0.0, 4.8, 12.23], [0.0, 1.6, 12.27], [-1.6, 4.8, 13.38], [4.8, 8.0, 13.38], [-1.6, 3.2, 14.51], [1.6, 3.2, 14.51], [3.2, 9.6, 15.64], [-0.0, 3.2, 15.64], [-0.0, 4.8, 16.78], [-0.0, 1.6, 16.78], [-4.8, 8.0, 17.91], [4.8, 8.0, 17.91], [-1.6, 3.2, 19.04], [1.6, 3.2, 19.04], [-0.0, 0.0, 20.17], [-0.0, 3.2, 20.17], [-0.0, 4.8, 21.3], [-0.0, 1.6, 21.3], [-1.6, 4.8, 22.43], [4.8, 8.0, 22.43], [-1.6, 3.2, 23.57], [1.6, 3.2, 23.57], [-6.4, 6.4, 24.71], [-0.02, 3.2, 24.7], [-0.06, 4.8, 25.83], [-0.0, 1.6, 25.85], [-4.75, 8.05, 26.93], [1.54, 4.8, 26.87], [-1.61, 3.12, 28.18], [1.62, 3.27, 28.03], [0.04, 0.59, 29.07], [0.06, 2.71, 29.01], [0.51, 1.73, 30.56], [-3.2, 7.99, 7.51], [-4.33, 8.0, 8.98], [1.13, 11.21, 8.99], [-4.8, 6.4, 9.96], [-1.6, 6.4, 9.96], [-3.2, 3.24, 11.12], [-3.2, 6.36, 11.12], [-3.2, 8.0, 12.23], [-3.2, 4.8, 12.27], [1.6, 1.6, 13.38], [1.6, 11.2, 13.38], [-4.8, 6.4, 14.51], [-1.6, 6.4, 14.51], [-0.0, 0.0, 15.64], [-3.2, 6.4, 15.64], [-3.2, 8.0, 16.78], [-3.2, 4.8, 16.78], [-1.6, 4.8, 17.91], [1.6, 11.2, 17.91], [-4.8, 6.4, 19.04], [-1.6, 6.4, 19.04], [3.2, 9.6, 20.17], [-3.2, 6.4, 20.17], [-3.2, 8.0, 21.3], [-3.2, 4.8, 21.3], [1.6, 1.6, 22.43], [1.6, 11.2, 22.43], [-4.8, 6.4, 23.57], [-1.6, 6.4, 23.57], [-3.2, 3.21, 24.7], [-3.2, 6.39, 24.7], [-3.19, 8.01, 25.79], [-3.2, 4.8, 25.88], [-1.62, 4.8, 27.07], [-1.64, 8.05, 26.96], [-4.8, 6.43, 28.12], [-1.61, 6.48, 28.18], [3.15, 9.04, 29.09], [-3.25, 6.97, 29.08], [2.82, 7.68, 30.37], [3.2, 7.99, 7.51], [2.07, 8.0, 8.98], [1.13, 4.8, 8.99], [1.6, 6.4, 9.96], [4.8, 6.4, 9.96], [3.2, 3.24, 11.12], [3.2, 6.36, 11.12], [3.2, 8.0, 12.23], [3.2, 4.8, 12.27], [1.6, 8.0, 13.38], [1.6, 4.8, 13.38], [1.6, 6.4, 14.51], [4.8, 6.4, 14.51], [0.0, 6.4, 15.64], [3.2, 6.4, 15.64], [3.2, 8.0, 16.78], [3.2, 4.8, 16.78], [-1.6, 11.2, 17.91], [1.6, 4.8, 17.91], [1.6, 6.4, 19.04], [4.8, 6.4, 19.04], [-3.2, 9.6, 20.17], [3.2, 6.4, 20.17], [3.2, 8.0, 21.3], [3.2, 4.8, 21.3], [1.6, 8.0, 22.43], [1.6, 4.8, 22.43], [1.6, 6.4, 23.57], [4.8, 6.4, 23.57], [3.21, 3.21, 24.69], [3.21, 6.39, 24.69], [3.21, 8.0, 25.79], [3.22, 4.8, 25.85], [-1.52, 11.21, 27.02], [4.76, 7.95, 26.96], [1.62, 6.33, 28.03], [4.79, 6.39, 28.19], [3.14, 3.68, 29.21], [3.14, 5.93, 29.21], [-3.58, 8.32, 30.37], [0.0, 11.2, 7.51], [-1.13, 11.2, 8.98], [-2.07, 8.0, 8.99], [-1.6, 9.6, 9.96], [1.6, 9.6, 9.96], [0.0, 6.45, 11.12], [0.0, 9.56, 11.12], [0.0, 11.2, 12.23], [0.0, 8.0, 12.27], [-1.6, 11.2, 13.38], [-1.6, 8.0, 13.38], [-1.6, 9.6, 14.51], [1.6, 9.6, 14.51], [-3.2, 9.6, 15.64], [-0.0, 9.6, 15.64], [-0.0, 11.2, 16.78], [-0.0, 8.0, 16.78], [1.6, 8.0, 17.91], [-1.6, 8.0, 17.91], [-1.6, 9.6, 19.04], [1.6, 9.6, 19.04], [0.0, 6.4, 20.17], [-0.0, 9.6, 20.17], [-0.0, 11.2, 21.3], [-0.0, 8.0, 21.3], [-1.6, 11.2, 22.43], [-1.6, 8.0, 22.43], [-1.6, 9.6, 23.57], [1.6, 9.6, 23.57], [-0.02, 6.41, 24.7], [0.01, 9.6, 24.71], [0.02, 11.2, 25.84], [-0.0, 8.01, 25.85], [1.65, 7.96, 26.93], [-4.8, 4.8, 27.01], [-1.61, 9.62, 28.19], [1.6, 9.57, 28.12], [0.06, 6.89, 29.01], [0.04, 9.02, 29.07], [0.52, 7.88, 30.56], [1.35, 2.58, 59.69], [-1.21, 1.3, 58.41], [-5.69, 7.06, 57.12], [-0.57, 3.22, 57.12], [1.35, 2.58, 55.81], [-1.21, 1.3, 54.61], [1.35, 2.58, 52.67], [-1.21, 1.3, 51.45], [-5.69, 7.06, 50.12], [-0.57, 3.22, 50.13], [1.35, 2.58, 48.81], [-1.21, 1.3, 47.58], [1.35, 2.58, 45.64], [-1.21, 1.3, 44.42], [-5.69, 7.06, 43.1], [-0.57, 3.22, 43.1], [1.35, 2.58, 41.78], [-1.21, 1.3, 40.56], [1.35, 2.58, 38.62], [-1.21, 1.3, 37.41], [-5.69, 7.06, 36.1], [-0.57, 3.22, 36.1], [1.35, 2.58, 34.79], [-1.21, 1.3, 33.49], [-2.49, 3.86, 59.69], [1.35, 8.98, 58.41], [3.27, 8.34, 57.12], [-4.41, 4.5, 57.12], [-2.49, 3.86, 55.81], [1.35, 8.99, 54.61], [-2.49, 3.86, 52.67], [1.35, 8.99, 51.45], [3.27, 8.34, 50.12], [-4.41, 4.5, 50.13], [-2.49, 3.86, 48.81], [1.35, 8.99, 47.58], [-2.49, 3.86, 45.64], [1.35, 8.99, 44.42], [3.27, 8.34, 43.1], [-4.41, 4.5, 43.1], [-2.49, 3.86, 41.78], [1.35, 8.99, 40.56], [-2.49, 3.86, 38.62], [1.35, 8.99, 37.41], [3.27, 8.35, 36.1], [-4.41, 4.5, 36.1], [-2.49, 3.86, 34.79], [1.35, 8.99, 33.49], [2.64, 6.42, 59.69], [0.07, 5.14, 58.41], [1.99, 4.5, 57.12], [0.71, 7.06, 57.12], [2.63, 6.42, 55.81], [0.07, 5.15, 54.61], [2.63, 6.43, 52.67], [0.07, 5.14, 51.45], [1.99, 4.5, 50.12], [0.71, 7.06, 50.13], [2.63, 6.42, 48.81], [0.07, 5.15, 47.58], [2.63, 6.43, 45.64], [0.07, 5.14, 44.42], [1.99, 4.5, 43.1], [0.71, 7.06, 43.1], [2.63, 6.42, 41.78], [0.07, 5.15, 40.56], [2.63, 6.43, 38.62], [0.07, 5.14, 37.41], [1.99, 4.5, 36.1], [0.71, 7.07, 36.1], [2.63, 6.42, 34.79], [0.07, 5.14, 33.49], [-1.21, 7.7, 59.69], [-3.77, 6.42, 58.41], [-1.85, 5.78, 57.12], [-3.13, 8.34, 57.12], [-1.21, 7.71, 55.81], [-3.77, 6.43, 54.61], [-1.21, 7.71, 52.67], [-3.77, 6.42, 51.45], [-1.85, 5.78, 50.12], [-3.13, 8.34, 50.13], [-1.21, 7.71, 48.81], [-3.77, 6.43, 47.58], [-1.21, 7.71, 45.64], [-3.77, 6.42, 44.42], [-1.85, 5.78, 43.1], [-3.13, 8.34, 43.1], [-1.21, 7.71, 41.78], [-3.77, 6.43, 40.56], [-1.21, 7.71, 38.62], [-3.77, 6.43, 37.41], [-1.85, 5.78, 36.1], [-3.13, 8.35, 36.1], [-1.21, 7.71, 34.79], [-3.77, 6.42, 33.49], [0.07, 11.54, 59.69], [-2.49, 10.27, 58.41], [-0.57, 9.62, 57.12], [4.55, 5.78, 57.12], [0.07, 11.55, 55.81], [-2.49, 10.27, 54.61], [0.07, 11.55, 52.67], [-2.49, 10.27, 51.45], [-0.57, 9.62, 50.12], [4.55, 5.78, 50.13], [0.07, 11.55, 48.81], [-2.49, 10.27, 47.58], [0.07, 11.55, 45.64], [-2.49, 10.27, 44.42], [-0.57, 9.62, 43.1], [4.55, 5.78, 43.1], [0.07, 11.55, 41.78], [-2.49, 10.27, 40.56], [0.07, 11.55, 38.62], [-2.49, 10.27, 37.41], [-0.57, 9.63, 36.1], [4.55, 5.79, 36.1], [0.07, 11.55, 34.79], [-2.49, 10.27, 33.49]], "relaxed_positions_A": [[0.0, 4.79, 7.51], [-1.13, 4.8, 8.98], [4.33, 8.0, 8.99], [-1.6, 3.2, 9.96], [1.6, 3.2, 9.96], [0.0, 0.04, 11.12], [0.0, 3.16, 11.12], [0.0, 4.8, 12.23], [0.0, 1.6, 12.27], [-1.6, 4.8, 13.38], [4.8, 8.0, 13.38], [-1.6, 3.2, 14.51], [1.6, 3.2, 14.51], [3.2, 9.6, 15.64], [0.0, 3.2, 15.64], [0.0, 4.8, 16.78], [0.0, 1.6, 16.78], [-4.8, 8.0, 17.91], [4.8, 8.0, 17.91], [-1.6, 3.2, 19.04], [1.6, 3.2, 19.04], [0.0, 0.0, 20.17], [0.0, 3.2, 20.17], [0.0, 4.8, 21.3], [0.0, 1.6, 21.3], [-1.6, 4.8, 22.43], [4.8, 8.0, 22.43], [-1.6, 3.2, 23.57], [1.6, 3.2, 23.57], [-6.4, 6.41, 24.71], [-0.02, 3.19, 24.7], [-0.06, 4.79, 25.82], [-0.0, 1.6, 25.86], [-4.72, 8.04, 26.9], [1.54, 4.77, 26.85], [-1.59, 3.11, 28.21], [1.62, 3.24, 28.02], [0.07, 0.73, 29.1], [0.09, 2.6, 29.02], [0.6, 1.78, 30.68], [-3.2, 7.99, 7.51], [-4.33, 8.0, 8.98], [1.13, 11.21, 8.99], [-4.8, 6.4, 9.96], [-1.6, 6.4, 9.96], [-3.2, 3.24, 11.12], [-3.2, 6.36, 11.12], [-3.2, 8.0, 12.23], [-3.2, 4.8, 12.27], [1.6, 1.6, 13.38], [1.6, 11.2, 13.38], [-4.8, 6.4, 14.51], [-1.6, 6.4, 14.51], [0.0, 0.0, 15.64], [-3.2, 6.4, 15.64], [-3.2, 8.0, 16.78], [-3.2, 4.8, 16.78], [-1.6, 4.8, 17.91], [1.6, 11.2, 17.91], [-4.8, 6.4, 19.04], [-1.6, 6.4, 19.04], [3.2, 9.6, 20.17], [-3.2, 6.4, 20.17], [-3.2, 8.0, 21.3], [-3.2, 4.8, 21.3], [1.6, 1.6, 22.43], [1.6, 11.2, 22.43], [-4.8, 6.4, 23.57], [-1.6, 6.4, 23.57], [-3.2, 3.21, 24.71], [-3.19, 6.39, 24.7], [-3.17, 8.01, 25.78], [-3.19, 4.8, 25.88], [-1.62, 4.78, 27.07], [-1.62, 8.06, 26.96], [-4.8, 6.47, 28.13], [-1.62, 6.46, 28.15], [3.16, 9.04, 29.09], [-3.23, 6.98, 29.07], [2.79, 7.67, 30.35], [3.2, 7.99, 7.51], [2.07, 8.0, 8.98], [1.13, 4.8, 8.99], [1.6, 6.4, 9.96], [4.8, 6.4, 9.96], [3.2, 3.24, 11.12], [3.2, 6.36, 11.12], [3.2, 8.0, 12.23], [3.2, 4.8, 12.27], [1.6, 8.0, 13.38], [1.6, 4.8, 13.38], [1.6, 6.4, 14.51], [4.8, 6.4, 14.51], [0.0, 6.4, 15.64], [3.2, 6.4, 15.64], [3.2, 8.0, 16.78], [3.2, 4.8, 16.78], [-1.6, 11.2, 17.91], [1.6, 4.8, 17.91], [1.6, 6.4, 19.04], [4.8, 6.4, 19.04], [-3.2, 9.6, 20.17], [3.2, 6.4, 20.17], [3.2, 8.0, 21.3], [3.2, 4.8, 21.3], [1.6, 8.0, 22.43], [1.6, 4.8, 22.43], [1.6, 6.4, 23.57], [4.8, 6.4, 23.57], [3.22, 3.21, 24.68], [3.21, 6.39, 24.69], [3.21, 8.0, 25.81], [3.23, 4.8, 25.84], [-1.51, 11.23, 27.01], [4.75, 7.96, 26.98], [1.63, 6.28, 28.02], [4.82, 6.41, 28.22], [3.15, 3.7, 29.19], [3.15, 5.88, 29.2], [-3.54, 8.36, 30.33], [0.0, 11.2, 7.51], [-1.13, 11.2, 8.98], [-2.07, 8.0, 8.99], [-1.6, 9.6, 9.96], [1.6, 9.6, 9.96], [0.0, 6.45, 11.12], [0.0, 9.56, 11.12], [0.0, 11.2, 12.23], [0.0, 8.0, 12.27], [-1.6, 11.2, 13.38], [-1.6, 8.0, 13.38], [-1.6, 9.6, 14.51], [1.6, 9.6, 14.51], [-3.2, 9.6, 15.64], [0.0, 9.6, 15.64], [0.0, 11.2, 16.78], [0.0, 8.0, 16.78], [1.6, 8.0, 17.91], [-1.6, 8.0, 17.91], [-1.6, 9.6, 19.04], [1.6, 9.6, 19.04], [0.0, 6.4, 20.17], [0.0, 9.6, 20.17], [0.0, 11.2, 21.3], [0.0, 8.0, 21.3], [-1.6, 11.2, 22.43], [-1.6, 8.0, 22.43], [-1.6, 9.6, 23.57], [1.6, 9.6, 23.57], [-0.02, 6.4, 24.7], [0.01, 9.61, 24.71], [0.03, 11.22, 25.84], [-0.0, 8.01, 25.84], [1.63, 7.96, 26.94], [-4.79, 4.83, 27.01], [-1.61, 9.65, 28.17], [1.62, 9.61, 28.12], [0.06, 6.77, 28.99], [0.04, 9.13, 29.06], [0.5, 7.88, 30.43], [1.26, 2.55, 59.63], [-1.3, 1.27, 58.35], [-5.79, 7.03, 57.07], [-0.67, 3.2, 57.07], [1.26, 2.56, 55.76], [-1.31, 1.28, 54.56], [1.26, 2.56, 52.61], [-1.3, 1.27, 51.39], [-5.78, 7.04, 50.07], [-0.66, 3.2, 50.08], [1.26, 2.56, 48.75], [-1.31, 1.28, 47.53], [1.26, 2.56, 45.59], [-1.3, 1.27, 44.37], [-5.78, 7.04, 43.05], [-0.66, 3.2, 43.05], [1.26, 2.56, 41.73], [-1.31, 1.28, 40.51], [1.26, 2.56, 38.57], [-1.3, 1.28, 37.35], [-5.78, 7.05, 36.04], [-0.66, 3.2, 36.04], [1.25, 2.55, 34.7], [-1.35, 1.26, 33.5], [-2.58, 3.83, 59.63], [1.26, 8.96, 58.35], [3.17, 8.32, 57.07], [-4.51, 4.48, 57.07], [-2.58, 3.84, 55.76], [1.26, 8.96, 54.56], [-2.58, 3.84, 52.61], [1.26, 8.96, 51.39], [3.18, 8.32, 50.07], [-4.51, 4.48, 50.08], [-2.59, 3.84, 48.75], [1.26, 8.96, 47.53], [-2.58, 3.84, 45.59], [1.26, 8.96, 44.37], [3.18, 8.32, 43.05], [-4.51, 4.48, 43.05], [-2.59, 3.84, 41.73], [1.26, 8.96, 40.51], [-2.58, 3.84, 38.57], [1.26, 8.96, 37.36], [3.17, 8.32, 36.06], [-4.5, 4.48, 36.06], [-2.58, 3.84, 34.75], [1.26, 8.99, 33.48], [2.54, 6.4, 59.63], [-0.02, 5.12, 58.35], [1.89, 4.47, 57.07], [0.61, 7.04, 57.07], [2.54, 6.4, 55.76], [-0.02, 5.12, 54.56], [2.54, 6.4, 52.61], [-0.02, 5.12, 51.39], [1.9, 4.48, 50.07], [0.62, 7.04, 50.08], [2.54, 6.4, 48.75], [-0.02, 5.12, 47.53], [2.54, 6.4, 45.59], [-0.02, 5.12, 44.37], [1.9, 4.48, 43.05], [0.62, 7.04, 43.05], [2.54, 6.4, 41.73], [-0.02, 5.12, 40.51], [2.54, 6.4, 38.57], [-0.02, 5.12, 37.36], [1.89, 4.47, 36.03], [0.61, 7.03, 36.04], [2.54, 6.39, 34.74], [-0.02, 5.12, 33.4], [-1.3, 7.68, 59.63], [-3.86, 6.4, 58.35], [-1.95, 5.75, 57.07], [-3.23, 8.32, 57.07], [-1.3, 7.68, 55.76], [-3.87, 6.4, 54.56], [-1.3, 7.68, 52.61], [-3.86, 6.4, 51.39], [-1.94, 5.76, 50.07], [-3.23, 8.32, 50.08], [-1.3, 7.68, 48.75], [-3.87, 6.4, 47.53], [-1.3, 7.68, 45.59], [-3.86, 6.4, 44.37], [-1.94, 5.76, 43.05], [-3.23, 8.32, 43.05], [-1.3, 7.68, 41.73], [-3.87, 6.4, 40.51], [-1.3, 7.68, 38.57], [-3.87, 6.4, 37.35], [-1.94, 5.76, 36.04], [-3.23, 8.32, 36.03], [-1.31, 7.68, 34.74], [-3.88, 6.36, 33.44], [-0.02, 11.52, 59.63], [-2.58, 10.24, 58.35], [-0.67, 9.6, 57.07], [4.46, 5.76, 57.07], [-0.02, 11.52, 55.76], [-2.59, 10.24, 54.56], [-0.02, 11.52, 52.61], [-2.58, 10.24, 51.39], [-0.66, 9.6, 50.07], [4.46, 5.76, 50.08], [-0.02, 11.52, 48.75], [-2.59, 10.24, 47.53], [-0.02, 11.52, 45.59], [-2.58, 10.24, 44.37], [-0.66, 9.6, 43.05], [4.46, 5.76, 43.05], [-0.02, 11.52, 41.73], [-2.59, 10.24, 40.51], [-0.02, 11.52, 38.57], [-2.59, 10.23, 37.36], [-0.67, 9.59, 36.05], [4.45, 5.75, 36.06], [-0.03, 11.52, 34.75], [-2.57, 10.25, 33.42]], "largest_force_eV_per_A": 0.058}, "notes_on_the_results": {"warnings": ["Alone, the slab of BP has states deep in its gap, as a face that isn't fully reconstructed does. Its bare levels, the dipole and the work may therefore be far from a real surface's, and so may the line-up where the crystals hardly bond.", "The joined cell has next to no gap in r²SCAN, so the offsets depend on how the states there are filled.", "The joined cell has rearranged, moving an atom of P in BP by 3.6 Å, and another search could end elsewhere.", "Alone, the slab of BP has rearranged, moving an atom of P by 3.5 Å, much as in the joined cell. Its bare levels are that slab's, and the work is measured against it.", "The comparison with measurements had each search's own bare slabs and joined cell, so it doesn't test a work that is found this way."], "why_null": "Values of bare_ionisation_energy_eV, bare_electron_affinity_eV, valence_offset_eV, conduction_offset_eV, work_of_separation_J_per_m2, interface_dipole_eV, alignment and other_endings that aren't known to be sound are left out."}, "run_times": ["structure search with the learned potential PET-MAD and D3 (280 atoms): 548 s on 16 vCPUs (Intel Xeon).", "r²SCAN+rVV10 potentials and edges of a bulk crystal in our DFT code, 2 runs (2 to 6 atoms): 6 s each on 16 vCPUs (AMD EPYC, Intel Xeon).", "HSE06 band edges of a bulk crystal in our DFT code, 2 runs (2 to 6 atoms): 7 to 9 s each on 16 vCPUs (AMD EPYC, Intel Xeon).", "r²SCAN+rVV10 relaxation of a slab in our DFT code, 5 runs (120 to 280 atoms): 71 to 2,136 s each on 16 vCPUs (AMD EPYC).", "r²SCAN+rVV10 single point of a slab in our DFT code, 2 runs (280 atoms): 443 to 620 s each on 60 vCPUs (Intel Xeon).", "r²SCAN+rVV10 single point of a slab in our DFT code, 3 runs (120 to 160 atoms): 159 to 218 s each on 16 vCPUs (AMD EPYC, Intel Xeon).", "r²SCAN+rVV10 single point of the table's slab in our DFT code (160 atoms): 216 s on 16 vCPUs (Intel Xeon).", "r²SCAN+rVV10 single point of a slab in our DFT code, 2 runs (280 atoms): 802 to 1,687 s each on 32 vCPUs (Intel Xeon).", "r²SCAN+rVV10 single point of a slab in our DFT code, 2 runs (120 to 160 atoms): 146 to 311 s each on 16 vCPUs (AMD EPYC, Intel Xeon).", "potentials and band edges of a bulk crystal in our DFT code, in r²SCAN+rVV10, 2 runs (2 to 6 atoms): 4 to 11 s each on 16 vCPUs (AMD EPYC, Intel Xeon).", "search of a film's placings with the learned potential PET-MAD and D3 (280 atoms): 198 s on 16 vCPUs (AMD EPYC).", "r²SCAN+rVV10 relaxation of a slab in our DFT code (280 atoms): 1,186 s on 32 vCPUs (AMD EPYC).", "HSE06 band edges of BP, at listed points and over the zone, in our DFT code (2 atoms): 7 s on 16 vCPUs (AMD EPYC).", "HSE06 band edges of ThOSe, at listed points and over the zone, in our DFT code (6 atoms): 14 s on 16 vCPUs (AMD EPYC)."]}